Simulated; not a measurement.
{"material": "Fm-3m K₂S(110) on Pm-3m UO₃(110)", "family": "junctions of semiconductors and insulators", "design": {"substrate": "UO3", "film": "K2S", "fit": 1}, "method": "Our DFT code. r²SCAN+rVV10 with PAW at 480 eV and a dipole correction, on two stoichiometric slabs that meet at one interface, in vacuum. A metal's slab is about 12 Å thick, and another's about 18 to 22 Å, or less in the densest crystals. The learned potential PET-MAD, with D3, thins the strained film, relaxes each slab's far face, and searches the placings of a few stored endings. It moves a magnetic metal, and some other magnets, only as a whole, and those thin as a usual metal does. For up to three pairs of endings, DFT then relaxes up to 6 Å on each side of the interface, with the rest of the film rigid, and the same atoms of each slab alone. The values are those of the pair with the highest work of separation less the cost of its two cuts, which is the potential's less what the bare slabs gain in DFT. Band edges are the unstrained bulk crystals' in HSE06, plus spin–orbit shifts from r²SCAN in VASP where an element is as heavy as Cu (in a magnet, only with Se, Br, Te or I). They are lined up by the atoms' potentials in each slab's middle, and followed to the interface along any field there. Where a metal's carriers enter r²SCAN's own bands, they are read just behind the relaxed atoms. The crystals were relaxed once beforehand in VASP's r²SCAN+rVV10, and PET-MAD ranked their faces.", "check_against_measurements": {"summary": "The valence offsets were compared with published measurements on 103 pairs, whatever face was measured, and the conduction offsets on 40, many of them derived from measured gaps. They were 0.91 and 0.93 eV off (root mean square). Half of the valence offsets were within 0.38 eV, but 19 missed by over 1 eV, and the worst by 3.9 eV. Sorted afterwards, those with a face that is said to be made neutral by a partly filled plane, or with a warning of a field, did no better than predicting no change, and those with a gap of over 6 eV were about 1.2 eV off. The work and the dipole are unchecked. About a fifth of the library was added after this comparison: most of its magnets, ordered alloys and semimetals, every crystal of over 24 atoms, and those with Pr, Nd or a noble gas.", "properties": {"valence offset": {"bar": "missed, with a mean error in a change of 0.92 eV, against a bar of 0.35 and 1.76 for predicting no change", "least_change_taken_as_resolved": "0.95 eV"}, "conduction offset": {"bar": "missed, with a mean error in a change of 0.70 eV, against a bar of 0.35 and 1.42 for predicting no change", "least_change_taken_as_resolved": "0.95 eV"}}}, "known_limit": "Our DFT code often warns that a k-mesh, which is shifted off Γ, lacks the crystal's symmetry. For 107 bulk crystals with that warning, the HSE06 gaps were within 0.1 eV of VASP's. Its effect on the slabs is untested.", "no_result": "In the learned potential PET-MAD the two crystals' atoms mix at once, so the search found no abrupt interface.", "run_times": ["HSE06 band edges of a bulk crystal in our DFT code (3 atoms): 8 s on 16 vCPUs (AMD EPYC).", "r²SCAN+rVV10 potentials and edges of a bulk crystal in our DFT code (4 atoms): 8 s on 16 vCPUs (AMD EPYC).", "r²SCAN+rVV10 potentials and edges of a bulk crystal in our DFT code (3 atoms): 11 s on 16 vCPUs (AMD EPYC).", "HSE06 band edges of a bulk crystal in our DFT code (4 atoms): 14 s on 16 vCPUs (AMD EPYC)."]}